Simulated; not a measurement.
{"formula": "Mn2CuAl3", "space_group": "P4/mmm", "property": "orbital make-up of the electronic states", "method": {"name": "r²SCAN, with Löwdin's projections of the states", "program": "our DFT code", "known_error": "In our tests on 61 crystals, our DFT code and VASP agreed within 0.05 eV on a centre and 1 point on a share nine times in ten, but another choice of orbitals often changes a share by 10 to 60% of itself, and typically moves a centre by 0.1 eV, or by 0.3 for an early metal's d and 0.7 for a metal's p."}, "notes": ["Our DFT code projects the states on free atoms' orbitals, made orthogonal by Löwdin's method, and our own script averages over energy, so counts and shares are approximate.", "A shell's centre is the mean energy of the middle 80% of its filled states, over all its element's atoms, and its marks are the means around their 10% and 90% points. Its count includes its share of the bonds, so a formally empty shell has one too.", "Energies are from the Fermi level, and states are counted down to −12 eV, or −17 for Al 3p. A shell may have gaps between its marks, so its centre is a mean and needn't be a level. Weight in a distant band can pull a mark far out, and the centre too.", "Densities of states are of both spins, and are converged to about 5%, except beside narrow peaks and in dips. Those at the Fermi level are averaged over about 0.1 eV, so beside a steep edge they take in its tail.", "The rest of the states lies in shells that aren't named, such as most elements' outer s, or in no orbital, as between the atoms. Most metals' empty p shells aren't projected on, so their neighbours' counts and shares take in part of that weight.", "The remaining notes are on the crystal's structure and ground state.", "r²SCAN can give a metal moments that are too large, or that the real one lacks, and can choose the wrong order.", "r²SCAN's large moments on Mn made several metals' volumes over 5% too large in our tests."], "values": {"filled_shells": {"Mn 3d": {"electrons_per_atom": 5.8, "centre_eV": -2.39, "lower_mark_eV": -4.3, "upper_mark_eV": -0.7}, "Cu 3d": {"electrons_per_atom": 9.7, "centre_eV": -4.21, "lower_mark_eV": -5.4, "upper_mark_eV": -3.1}, "Al 3p": {"electrons_per_atom": 2.5, "centre_eV": -4.04, "lower_mark_eV": -8.0, "upper_mark_eV": -1.0}}, "states_at_the_fermi_level_per_eV_per_atom": 0.36, "mean_states_per_eV_per_atom_in_ranges_from_the_fermi_level": {"−1.5 to 0 eV": 0.5, "−0.3 to 0 eV": 0.4, "0 to 0.3 eV": 0.32, "0 to 1.5 eV": 0.4}, "shares_at_the_fermi_level_percent": {"Mn 3d": 58, "Al 3p": 25, "Cu 3d": 2, "the rest": 15}, "states_at_the_fermi_level_per_eV_per_atom_of_its_element": {"Mn 3d": 0.62, "Cu 3d": 0.046, "Al 3p": 0.18}}, "structure": {"cell": {"a": 2.795, "c": 10.367}, "sites": [["Mn", "2g", 0, 0, 0.3284], ["Cu", "1a", 0, 0, 0], ["Al", "1d", 0.5, 0.5, 0.5], ["Al", "2h", 0.5, 0.5, 0.1598]], "relaxed_in": "r²SCAN", "starting_structure": "a guess, made by putting other elements into another crystal's structure, and relaxing or resizing it with learned potentials"}, "ground_state": {"method": "r²SCAN", "program": "our DFT code", "energy_above_hull_meV_per_atom": 2, "magnetic_order": "antiferromagnetic"}, "notes_on_the_results": {"notes": ["Within 1.5 eV of the Fermi level the density of states, per eV and atom and averaged over about 0.1 eV, is highest (0.73) at −0.85 eV. Within 1.5 eV of the Fermi level it is lowest (0.23) at +0.75 eV."]}, "run_times": {"this_property": ["Our DFT code, r²SCAN single point with density of states (6 atoms, 676 k-points, 3,703-point k-mesh for the density of states, spin-polarised): 32 s on 16 vCPUs (AMD EPYC)."]}}